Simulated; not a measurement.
{"material": "P2/c MgWO₄(11-1) on I-42d AgInTe₂(001)", "family": "junctions of semiconductors and insulators", "design": {"substrate": "AgInTe2", "film": "MgWO4", "fit": 1}, "method": "One abrupt interface between two stoichiometric slabs in vacuum, at 0 K, with the film strained to the substrate. Indices are on the axes of each space group's standard setting. Each crystal was relaxed beforehand in r²SCAN+rVV10 in VASP. The learned potential PET-MAD ranked its faces and endings, and with D3 chose the arrangement, and but for magnetic metals and some other magnets set the film's thinning and inner displacements and each slab's far face, which DFT holds as they are. r²SCAN+rVV10 in our DFT code (PAW, 480 eV, dipole correction) relaxed up to 6 Å on each side of the interface, and the same atoms of each slab alone, for up to three pairs of endings. The values are those of the pair with the highest work of separation less the cost of its two cuts, which is the potential's less what the bare slabs gain in DFT. Band edges are those of the unstrained bulk crystals in HSE06, plus any spin–orbit shift from r²SCAN in VASP, lined up by the atoms' potentials in each slab's middle, and followed to the interface along any field there.", "check_against_measurements": {"summary": "The valence offsets were compared with published measurements on 103 pairs, whatever face was measured, and the conduction offsets on 40, many of them derived from measured gaps. They were 0.91 and 0.93 eV off (root mean square). Half of the valence offsets were within 0.38 eV, but 19 missed by over 1 eV, and the worst by 3.9 eV. Sorted afterwards, those with a face that is said to be made neutral by a partly filled plane, or with a warning of a field, did no better than predicting no change, and those with a gap of over 6 eV were about 1.2 eV off. The work and the dipole are unchecked. About a fifth of the library was added after this comparison: most of its magnets, ordered alloys and semimetals, every crystal of over 24 atoms, and those with Pr, Nd or a noble gas.", "properties": {"valence offset": {"bar": "missed, with a mean error in a change of 0.92 eV, against a bar of 0.35 and 1.76 for predicting no change", "least_change_taken_as_resolved": "0.95 eV"}, "conduction offset": {"bar": "missed, with a mean error in a change of 0.70 eV, against a bar of 0.35 and 1.42 for predicting no change", "least_change_taken_as_resolved": "0.95 eV"}}}, "known_limit": "Our DFT code often warns that a k-mesh, which is shifted off Γ, lacks the crystal's symmetry. For 107 bulk crystals with that warning, the HSE06 gaps were within 0.1 eV of VASP's. Its effect on the slabs is untested.", "warnings": ["Nothing tests how far the two crystals would react in time, or whether this interface could be grown. Other faces, endings or oxygen contents can give very different values."], "caution": "Some of these results are doubtful; see the notes after them.", "substrate": {"formula": "AgInTe2", "space_group": "I-42d", "lattice_lengths_A": [6.496, 6.496, 12.691], "face": "(001)", "cells_in_the_ending": 1, "outer_planes_before_relaxing": "Te, AgIn at 1.6 Å (the cut goes through a plane of Te₂, and leaves it partly filled, with Te)", "on_the_relaxed_bare_face": "each element's outermost atom lies at a depth of 0.0 Å for Te, 1.8 Å for Ag and 2.1 Å for In", "hse06_gap_eV": 0.8, "r2scan_rvv10_gap_without_spin_orbit_coupling_eV": 0.55, "spin_orbit_coupling_included": true, "bare_ionisation_energy_eV": 5.77, "bare_electron_affinity_eV": 4.97}, "film": {"formula": "MgWO4", "space_group": "P2/c", "lattice_lengths_A": [4.658, 5.651, 4.908], "face": "(11-1)", "cells_in_the_ending": 1, "outer_planes_before_relaxing": "O₂, O at 0.4 Å, MgWO₂ at 1.0 Å, MgW at 1.3 Å", "on_the_relaxed_bare_face": "each element's outermost atom lies at a depth of 0.0 Å for O, 1.3 Å for W and 1.4 Å for Mg", "note": "The lattice lengths are the unstrained crystal's, and the bare levels the strained film's.", "hse06_gap_eV": 4.81, "r2scan_rvv10_gap_without_spin_orbit_coupling_eV": 3.78, "spin_orbit_coupling_included": true, "bare_ionisation_energy_eV": 9.04, "bare_electron_affinity_eV": 4.22}, "fit": "2 cells of MgWO₄(11-1) on 2 of AgInTe₂(001), with [101] along [100], in 84.4 Å² and 224 atoms; the film is strained by −0.8% and −4.2% in the plane and +2.2% along its normal", "values": {"valence_offset_eV": -2.87, "conduction_offset_eV": 1.15, "work_of_separation_J_per_m2": 0.27, "shortest_distance_across_A": 2.37, "interface_dipole_eV": 0.4, "alignment": "straddling (type I), with the lower conduction edge in AgInTe₂ and the higher valence edge in AgInTe₂"}, "standard_errors": {}, "definitions": {"valence_offset_eV": "The film's valence edge less the substrate's.", "conduction_offset_eV": "The film's conduction edge less the substrate's.", "work_of_separation_J_per_m2": "The energy to part the interface into two relaxed slabs, with the film still strained.", "shortest_distance_across_A": "The shortest distance between an atom of the substrate and one of the film.", "interface_dipole_eV": "How far joining raises the film's levels against the substrate's, from where a common vacuum level puts them."}, "search": ["the learned potential PET-MAD, with D3's dispersion, relaxed 32 placings, and has a work of separation of 0.20 J/m² for this one", "AgInTe₂ ends, before relaxing and in one cell of its face, in Te, AgIn at 1.6 Å (the cut goes through a plane of Te₂, and leaves it partly filled, with Te)", "MgWO₄ ends, before relaxing and in one cell of its face, in O₂, O at 0.4 Å, MgWO₂ at 1.0 Å, MgW at 1.3 Å"], "other_endings": [], "bonding": "shortest distance across 2.37 Å (O–Ag, the film's atom first); contacts within 1.17 times their covalent radii and 0.7 Å of both atoms' shortest: O–Ag 1.2 per nm² at 2.37 Å, W–Te 1.2 per nm² at 3.08 Å", "structure": {"cell_A": [[6.496, 0.0, 0.0], [0.0, 12.993, 0.0], [0.0, 0.0, 57.6]], "symbols": "Te Ag In Te Te Ag In Te Te Ag In Te Te Ag In Te Te Ag In Te Te Ag In Te Te Ag In Te Te Ag In Te Te Ag In Te Te Ag In Te Te Ag In Te Te Ag In Te Te Ag In Te Te Ag In Te O O O Mg W O O W Mg O O O O O O Mg W O O W Mg O O O O O O Mg W O O W Mg O O O O O O Mg W O O W Mg O O O O O O Mg W O O W Mg O O O O O O Mg W O O W Mg O O O O O O Mg W O O W Mg O O O O O O Mg W O O W Mg O O O O O O Mg W O O W Mg O O O O O O Mg W O O W Mg O O O O O O Mg W O O W Mg O O O O O O Mg W O O W Mg O O O O O O Mg W O O W Mg O O O O O O Mg W O O W Mg O O O", "substrate_atoms": 56, "positions_from_the_learned_potential_A": [[4.59, 5.43, 6.66], [4.15, 3.6, 8.52], [5.99, 12.59, 8.82], [1.65, 4.73, 9.97], [4.76, 1.65, 10.28], [3.06, 6.34, 11.72], [0.05, 3.26, 11.75], [4.87, 4.9, 13.32], [1.62, 1.6, 13.32], [0.0, 0.0, 14.9], [3.25, 3.25, 14.9], [4.9, 1.62, 16.49], [1.6, 4.87, 16.49], [0.0, 3.25, 18.08], [3.25, 0.0, 18.08], [1.62, 1.65, 19.66], [4.87, 4.84, 19.66], [3.25, 3.25, 21.25], [0.0, 0.0, 21.25], [1.65, 4.87, 22.84], [4.84, 1.62, 22.84], [3.14, 0.15, 24.46], [6.47, 3.24, 24.37], [4.94, 4.96, 25.93], [1.45, 1.62, 26.12], [0.24, 12.18, 27.55], [2.73, 3.81, 27.22], [2.43, 5.61, 29.13], [4.59, 11.93, 6.66], [4.15, 10.09, 8.52], [5.99, 6.09, 8.82], [1.65, 11.23, 9.97], [4.76, 8.14, 10.28], [3.06, 12.83, 11.72], [0.05, 9.76, 11.75], [4.87, 11.4, 13.32], [1.62, 8.09, 13.32], [0.0, 6.5, 14.9], [3.25, 9.74, 14.9], [4.9, 8.12, 16.49], [1.6, 11.37, 16.49], [0.0, 9.74, 18.08], [3.25, 6.5, 18.08], [1.62, 8.15, 19.66], [4.87, 11.34, 19.66], [3.25, 9.74, 21.25], [0.0, 6.5, 21.25], [1.65, 11.37, 22.84], [4.84, 8.12, 22.84], [3.13, 6.66, 24.5], [0.06, 9.65, 24.4], [4.84, 11.35, 25.86], [1.44, 8.05, 26.25], [6.45, 5.21, 28.18], [2.73, 10.21, 27.38], [2.33, 12.17, 29.19], [0.49, 5.65, 50.92], [3.04, 5.42, 50.94], [2.03, 1.18, 50.7], [0.19, 0.89, 50.11], [1.93, 4.46, 49.92], [4.82, 1.55, 50.14], [0.56, 3.23, 50.15], [0.11, 7.0, 49.8], [5.17, 3.52, 49.56], [3.19, 3.41, 49.16], [5.3, 5.47, 48.94], [1.53, 5.59, 48.59], [0.4, 0.87, 48.05], [3.05, 0.95, 47.94], [5.3, 2.9, 47.62], [3.37, 2.78, 47.14], [4.99, 6.02, 47.17], [1.44, 3.29, 46.98], [3.64, 4.89, 46.84], [0.11, 2.15, 46.65], [1.72, 5.33, 46.59], [6.27, 5.26, 46.19], [5.19, 0.72, 45.92], [1.37, 0.81, 45.77], [3.53, 2.62, 45.06], [6.18, 2.71, 44.89], [1.87, 4.65, 44.63], [6.46, 4.57, 44.13], [4.8, 1.25, 44.16], [4.55, 5.02, 44.01], [0.2, 6.64, 43.84], [3.19, 3.91, 43.69], [4.78, 7.09, 43.72], [2.88, 7.01, 43.22], [1.8, 2.46, 42.96], [4.45, 2.54, 42.79], [0.16, 4.34, 42.09], [2.81, 4.43, 41.92], [4.99, 6.37, 41.66], [3.09, 6.29, 41.16], [1.43, 2.97, 41.19], [1.17, 6.74, 41.04], [0.07, 1.86, 40.87], [6.32, 5.63, 40.72], [4.65, 2.31, 40.75], [2.75, 2.23, 40.25], [4.93, 4.18, 39.99], [1.08, 4.26, 39.82], [3.28, 6.06, 39.12], [5.93, 6.15, 38.95], [4.87, 1.6, 38.69], [2.96, 1.51, 38.19], [4.55, 4.69, 38.22], [1.05, 1.97, 38.06], [3.2, 3.58, 37.9], [6.19, 0.86, 37.75], [1.28, 4.03, 37.77], [5.87, 3.95, 37.27], [1.55, 5.9, 37.02], [4.2, 5.98, 36.84], [3.11, 1.3, 36.13], [5.78, 1.39, 35.99], [1.47, 3.34, 35.7], [6.06, 3.23, 35.18], [1.18, 6.45, 35.25], [4.12, 3.72, 35.1], [6.36, 5.31, 34.91], [2.78, 2.64, 34.71], [4.44, 5.82, 34.79], [2.52, 5.73, 34.32], [1.33, 1.19, 33.95], [4.01, 1.25, 33.88], [6.15, 3.02, 33.11], [2.4, 3.22, 32.99], [4.65, 5.1, 32.78], [2.75, 5.13, 32.36], [0.88, 1.68, 32.18], [0.87, 5.6, 32.01], [3.01, 7.1, 31.83], [6.01, 4.47, 31.77], [4.08, 0.76, 32.01], [2.33, 1.12, 31.31], [5.26, 4.64, 30.19], [0.59, 3.02, 30.92], [3.74, 12.15, 50.92], [6.29, 11.91, 50.94], [5.28, 7.67, 50.7], [3.44, 7.38, 50.11], [5.17, 10.95, 49.92], [1.58, 8.05, 50.14], [3.81, 9.72, 50.15], [3.36, 0.5, 49.8], [1.92, 10.02, 49.56], [6.43, 9.91, 49.16], [2.06, 11.96, 48.94], [4.77, 12.09, 48.59], [3.65, 7.37, 48.05], [6.3, 7.45, 47.94], [2.05, 9.4, 47.62], [0.12, 9.28, 47.14], [1.74, 12.52, 47.17], [4.69, 9.78, 46.98], [0.4, 11.39, 46.84], [3.36, 8.65, 46.65], [4.96, 11.83, 46.59], [3.02, 11.76, 46.19], [1.95, 7.22, 45.92], [4.62, 7.31, 45.77], [0.28, 9.12, 45.06], [2.94, 9.21, 44.89], [5.12, 11.15, 44.63], [3.21, 11.07, 44.13], [1.55, 7.75, 44.16], [1.3, 11.52, 44.01], [3.45, 0.14, 43.84], [6.44, 10.41, 43.69], [1.53, 0.59, 43.72], [6.12, 0.51, 43.22], [5.05, 8.95, 42.96], [1.2, 9.04, 42.79], [3.41, 10.84, 42.09], [6.06, 10.93, 41.92], [1.74, 12.87, 41.66], [6.34, 12.79, 41.16], [4.68, 9.47, 41.19], [4.42, 0.25, 41.04], [3.32, 8.36, 40.87], [3.07, 12.13, 40.72], [1.41, 8.81, 40.75], [6.0, 8.73, 40.25], [1.68, 10.67, 39.99], [4.33, 10.76, 39.82], [0.03, 12.56, 39.12], [2.68, 12.65, 38.95], [1.62, 8.09, 38.69], [6.21, 8.01, 38.19], [1.3, 11.19, 38.22], [4.29, 8.46, 38.06], [6.45, 10.08, 37.9], [2.94, 7.35, 37.75], [4.53, 10.53, 37.77], [2.62, 10.45, 37.27], [4.8, 12.39, 37.02], [0.95, 12.48, 36.84], [6.36, 7.78, 36.14], [2.54, 7.91, 36.0], [4.7, 9.86, 35.71], [2.75, 9.77, 35.27], [4.33, 12.95, 35.3], [0.82, 10.23, 35.05], [3.01, 11.82, 34.92], [5.98, 9.05, 34.78], [1.08, 12.32, 34.78], [5.64, 12.25, 34.28], [4.72, 7.65, 33.97], [0.87, 7.75, 33.9], [2.96, 9.54, 33.25], [5.67, 9.63, 32.97], [1.27, 11.66, 32.67], [5.81, 11.52, 32.38], [4.44, 8.19, 32.09], [3.94, 11.83, 31.87], [6.04, 0.55, 31.72], [2.49, 10.6, 31.87], [1.1, 7.68, 31.89], [5.75, 7.42, 31.23], [1.39, 9.47, 31.0], [4.01, 9.48, 30.9]], "relaxed_positions_A": [[4.59, 5.43, 6.66], [4.15, 3.6, 8.52], [5.99, 12.59, 8.82], [1.65, 4.73, 9.97], [4.76, 1.65, 10.28], [3.06, 6.34, 11.72], [0.05, 3.26, 11.75], [4.87, 4.9, 13.32], [1.62, 1.6, 13.32], [0.0, 0.0, 14.9], [3.25, 3.25, 14.9], [4.9, 1.62, 16.49], [1.6, 4.87, 16.49], [0.0, 3.25, 18.08], [3.25, 0.0, 18.08], [1.62, 1.65, 19.66], [4.87, 4.84, 19.66], [3.25, 3.25, 21.25], [0.0, 0.0, 21.25], [1.65, 4.87, 22.84], [4.84, 1.62, 22.84], [3.11, 0.16, 24.46], [6.49, 3.23, 24.39], [4.96, 4.98, 25.94], [1.46, 1.62, 26.16], [0.22, 12.15, 27.61], [2.76, 3.82, 27.21], [2.35, 5.66, 29.08], [4.59, 11.93, 6.66], [4.15, 10.09, 8.52], [5.99, 6.09, 8.82], [1.65, 11.23, 9.97], [4.76, 8.14, 10.28], [3.06, 12.83, 11.72], [0.05, 9.76, 11.75], [4.87, 11.4, 13.32], [1.62, 8.09, 13.32], [0.0, 6.5, 14.9], [3.25, 9.74, 14.9], [4.9, 8.12, 16.49], [1.6, 11.37, 16.49], [0.0, 9.74, 18.08], [3.25, 6.5, 18.08], [1.62, 8.15, 19.66], [4.87, 11.34, 19.66], [3.25, 9.74, 21.25], [0.0, 6.5, 21.25], [1.65, 11.37, 22.84], [4.84, 8.12, 22.84], [3.12, 6.65, 24.5], [0.07, 9.65, 24.4], [4.86, 11.38, 25.85], [1.43, 8.02, 26.24], [6.33, 5.1, 28.3], [2.81, 10.13, 27.34], [2.39, 12.09, 29.14], [0.48, 5.66, 50.92], [3.03, 5.43, 50.94], [2.02, 1.18, 50.69], [0.18, 0.89, 50.1], [1.91, 4.46, 49.91], [4.81, 1.56, 50.13], [0.55, 3.23, 50.14], [0.1, 7.0, 49.8], [5.15, 3.53, 49.55], [3.17, 3.42, 49.16], [5.29, 5.47, 48.94], [1.51, 5.6, 48.58], [0.39, 0.88, 48.04], [3.03, 0.96, 47.94], [5.28, 2.91, 47.61], [3.35, 2.79, 47.13], [4.97, 6.03, 47.16], [1.43, 3.3, 46.98], [3.63, 4.9, 46.83], [0.1, 2.16, 46.65], [1.7, 5.34, 46.59], [6.26, 5.27, 46.19], [5.18, 0.73, 45.91], [1.35, 0.82, 45.77], [3.52, 2.63, 45.06], [6.17, 2.72, 44.89], [1.86, 4.66, 44.63], [6.45, 4.58, 44.13], [4.79, 1.26, 44.16], [4.53, 5.03, 44.0], [0.19, 6.65, 43.84], [3.18, 3.92, 43.69], [4.77, 7.1, 43.71], [2.86, 7.02, 43.21], [1.79, 2.46, 42.96], [4.44, 2.55, 42.78], [0.15, 4.35, 42.09], [2.8, 4.44, 41.92], [4.98, 6.38, 41.66], [3.08, 6.3, 41.15], [1.41, 2.98, 41.18], [1.16, 6.75, 41.03], [0.06, 1.87, 40.87], [6.3, 5.64, 40.72], [4.64, 2.32, 40.74], [2.74, 2.24, 40.24], [4.91, 4.18, 39.98], [1.07, 4.27, 39.81], [3.27, 6.07, 39.11], [5.92, 6.16, 38.95], [4.85, 1.61, 38.69], [2.95, 1.52, 38.18], [4.54, 4.7, 38.21], [1.03, 1.97, 38.06], [3.18, 3.59, 37.9], [6.18, 0.86, 37.74], [1.27, 4.04, 37.77], [5.86, 3.96, 37.27], [1.54, 5.9, 37.01], [4.19, 5.99, 36.84], [3.09, 1.3, 36.12], [5.77, 1.4, 35.99], [1.45, 3.35, 35.71], [6.04, 3.23, 35.16], [1.17, 6.45, 35.24], [4.11, 3.71, 35.09], [6.34, 5.31, 34.91], [2.75, 2.63, 34.72], [4.42, 5.82, 34.78], [2.49, 5.71, 34.32], [1.34, 1.2, 33.96], [4.02, 1.25, 33.88], [6.12, 3.0, 33.1], [2.39, 3.22, 32.99], [4.62, 5.11, 32.8], [2.72, 5.12, 32.33], [0.96, 1.7, 32.15], [0.83, 5.59, 31.98], [2.98, 7.11, 31.87], [5.97, 4.43, 31.8], [4.16, 0.77, 31.99], [2.41, 1.12, 31.32], [5.15, 4.44, 30.25], [0.67, 3.05, 30.93], [3.73, 12.16, 50.92], [6.28, 11.92, 50.94], [5.26, 7.68, 50.69], [3.43, 7.39, 50.1], [5.16, 10.96, 49.91], [1.56, 8.05, 50.13], [3.8, 9.73, 50.14], [3.35, 0.51, 49.8], [1.91, 10.03, 49.55], [6.42, 9.92, 49.16], [2.04, 11.97, 48.94], [4.76, 12.1, 48.58], [3.64, 7.38, 48.04], [6.28, 7.46, 47.94], [2.04, 9.41, 47.61], [0.11, 9.29, 47.13], [1.73, 12.53, 47.16], [4.68, 9.79, 46.98], [0.38, 11.39, 46.83], [3.35, 8.66, 46.65], [4.95, 11.84, 46.59], [3.01, 11.76, 46.19], [1.93, 7.22, 45.91], [4.6, 7.32, 45.77], [0.27, 9.12, 45.06], [2.92, 9.22, 44.89], [5.1, 11.16, 44.63], [3.2, 11.07, 44.13], [1.54, 7.76, 44.16], [1.28, 11.53, 44.0], [3.43, 0.15, 43.84], [6.43, 10.42, 43.69], [1.52, 0.6, 43.71], [6.11, 0.52, 43.21], [5.04, 8.96, 42.96], [1.19, 9.04, 42.78], [3.39, 10.85, 42.09], [6.04, 10.94, 41.92], [1.73, 12.88, 41.66], [6.32, 12.79, 41.15], [4.66, 9.48, 41.18], [4.41, 0.25, 41.03], [3.31, 8.37, 40.87], [3.05, 12.14, 40.72], [1.39, 8.82, 40.74], [5.98, 8.74, 40.24], [1.67, 10.68, 39.98], [4.31, 10.76, 39.81], [0.02, 12.57, 39.11], [2.67, 12.66, 38.95], [1.6, 8.1, 38.69], [6.2, 8.02, 38.18], [1.29, 11.2, 38.21], [4.28, 8.47, 38.06], [6.43, 10.09, 37.9], [2.93, 7.36, 37.74], [4.52, 10.54, 37.77], [2.61, 10.46, 37.27], [4.79, 12.4, 37.01], [0.94, 12.48, 36.84], [6.36, 7.79, 36.14], [2.53, 7.91, 35.99], [4.69, 9.87, 35.71], [2.75, 9.77, 35.25], [4.34, 12.94, 35.28], [0.82, 10.23, 35.04], [3.01, 11.83, 34.92], [5.98, 9.07, 34.78], [1.09, 12.33, 34.76], [5.65, 12.24, 34.26], [4.7, 7.66, 33.98], [0.86, 7.75, 33.89], [2.99, 9.56, 33.24], [5.68, 9.62, 32.97], [1.31, 11.67, 32.67], [5.85, 11.5, 32.34], [4.41, 8.19, 32.11], [3.97, 11.83, 31.87], [6.11, 0.55, 31.7], [2.51, 10.62, 31.84], [1.07, 7.67, 31.87], [5.71, 7.42, 31.23], [1.37, 9.47, 31.03], [4.0, 9.47, 30.89]], "largest_force_eV_per_A": 0.073}, "notes_on_the_results": {"warnings": ["AgInTe₂'s bare levels, and so the dipole, are those of its partly filled plane, and may be far from a real surface's. So may the line-up, where the crystals hardly bond.", "The joined cell has rearranged, moving an atom of Ag in AgInTe₂ by 1.6 Å and an atom of O in MgWO₄ by 1.9 Å, and another search could end elsewhere.", "Alone, the slab of MgWO₄ has rearranged, moving an atom of O by 1.7 Å, much as in the joined cell. Its bare levels are that slab's, and the work is measured against it."]}, "run_times": ["structure search with the learned potential PET-MAD and D3 (224 atoms): 885 s on 16 vCPUs (AMD EPYC).", "r²SCAN+rVV10 potentials and edges of a bulk crystal in our DFT code, 2 runs (8 to 12 atoms): 5 to 6 s each on 16 vCPUs (AMD EPYC).", "HSE06 band edges of a bulk crystal in our DFT code, 2 runs (8 to 12 atoms): 13 to 16 s each on 16 vCPUs (AMD EPYC).", "r²SCAN+rVV10 relaxation of a slab in our DFT code, 3 runs (56 to 224 atoms): 108 to 1,459 s each on 16 vCPUs (AMD EPYC).", "r²SCAN+rVV10 single point of a slab in our DFT code, 3 runs (56 to 224 atoms): 86 to 350 s each on 16 vCPUs (AMD EPYC, Intel Xeon)."]}